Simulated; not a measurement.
{"material": "Fm-3m ZrN(100) on Pmc2₁ ScAlN₂(010) [wurtzite (10-10)]", "family": "metals on semiconductors and insulators", "design": {"substrate": "ScAlN2", "film": "ZrN", "fit": 1}, "method": "One abrupt interface between two stoichiometric slabs in vacuum, at 0 K, with the film strained to the substrate. Indices are on the axes of each space group's standard setting. Each crystal was relaxed beforehand in r²SCAN+rVV10 in VASP. The learned potential PET-MAD ranked its faces and endings, and with D3 chose the arrangement, and but for magnetic metals and some other magnets set the film's thinning and inner displacements and each slab's far face, which DFT holds as they are. r²SCAN+rVV10 in our DFT code (PAW, 480 eV, dipole correction) relaxed up to 6 Å on each side of the interface, and the same atoms of each slab alone, for up to three pairs of endings. The values are those of the pair with the highest work of separation less the cost of its two cuts, which is the potential's less what the bare slabs gain in DFT. Band edges are those of the unstrained bulk crystals in HSE06, plus any spin–orbit shift from r²SCAN in VASP, lined up by the atoms' potentials in each slab's middle, and followed to the interface along any field there.", "check_against_measurements": {"summary": "The barriers were compared with published measurements on 249 pairs, whatever face was measured and with a pair's two barriers related by its measured gap, and were 0.45 eV off for electrons and 0.53 for holes (root mean square), with the largest misses on wide gaps. Their differences between two substrates under one metal beat predicting none, though for electrons only narrowly without the gaps of over 5 eV, but those between two metals on one substrate didn't: they were 0.44 eV off against 0.38, though 70% of those measured at 0.2 eV or more had the right sign. The works were compared with those of 62 pairs, mostly from liquid drops on ceramics or glass and then raised by 28% (the median by which the solid metals' calculated surface energies exceed their liquids' measured surface tensions), and were 0.76 J/m² too high on average, most of all on nitrides, SiC and diamond, and their differences were worse than predicting none (1.04 against 0.54 J/m²). The dipole is unchecked. Where two metals' barriers were calculated to differ by 0.65 eV or more, the measured difference was typically a third of that, so a ranking of metals is the calculation's, and may not hold in real contacts. The 25 electron barriers that were calculated at 0.6 eV or less, with 1.5 eV or more for holes, were 0.5 eV too low on average. About a fifth of the library was added after this comparison: most of its magnets, ordered alloys and semimetals, every crystal of over 24 atoms, and those with Pr, Nd or a noble gas. Eleven electron barriers with those metals, seven of them Cr's, were then 0.77 eV off, or 0.43 without Cr on BN, which was 2.2 eV too low. Three more were stopped unfinished.", "properties": {"electron barrier": {"bar": "missed, with an error in a change of substrate of 0.63 eV, against a bar of 0.40 and 1.31 for predicting no change", "least_change_taken_as_resolved": "0.65 eV"}, "hole barrier": {"bar": "missed, with an error in a change of substrate of 0.80 eV, against a bar of 0.40 and 1.71 for predicting no change", "least_change_taken_as_resolved": "0.8 eV"}}, "failed": {"a barrier's change between two metals on one substrate": "an error of 0.44 eV, against a bar of 0.40 and 0.38 for predicting no change", "work of separation": "an error in a change of 1.04 J/m², against a bar of 0.45 and 0.54 for predicting no change"}}, "known_limit": "Against measurements of liquid metals on crystals with a gap, this method's works of separation did worse than predicting no change. They are those of ideal, clean faces, and can be many times the measured ones, above all on diamond, SiC and nitrides.", "warnings": ["Under this face, ScAlN₂'s ordered cell has planes with unlike shares of Sc and Al, where a random alloy's are alike. So its bare levels and the values belong to this ordering and ending, and needn't be the alloy's.", "ScAlN₂ is a small ordered cell, which stands for a crystal whose mixed atoms are usually disordered. Its gap and band edges may differ from a random one's by a few tenths of an eV.", "Nothing tests how far the two crystals would react in time, or whether this interface could be grown. Other faces, endings or oxygen contents can give very different values."], "substrate": {"formula": "ScAlN2", "space_group": "Pmc2_1", "lattice_lengths_A": [3.322, 5.916, 4.934], "face": "(010)", "cells_in_the_ending": 1, "outer_planes_before_relaxing": "ScN, AlN at 1.0 Å, AlN at 2.8 Å", "on_the_relaxed_bare_face": "each element's outermost atom lies at a depth of 0.0 Å for Sc, 0.0 Å for N and 0.9 Å for Al", "hse06_gap_eV": 4.21, "r2scan_rvv10_gap_without_spin_orbit_coupling_eV": 3.37, "spin_orbit_coupling_included": false, "bare_ionisation_energy_eV": 4.51, "bare_electron_affinity_eV": 0.3}, "film": {"formula": "ZrN", "space_group": "Fm-3m", "lattice_lengths_A": [4.58, 4.58, 4.58], "face": "(100)", "cells_in_the_ending": 1, "outer_planes_before_relaxing": "ZrN, ZrN at 2.3 Å", "on_the_relaxed_bare_face": "each element's outermost atom lies at a depth of 0.0 Å for N and 0.1 Å for Zr", "note": "The lattice lengths are the unstrained crystal's, and the bare levels the strained film's.", "bare_work_function_eV": 2.2}, "fit": "3 cells of ZrN(100) on 2 of ScAlN₂(010), with [011] along [100], in 32.8 Å² and 100 atoms; the film is strained by +2.6% and +1.6% in the plane and −0.5% along its normal", "values": {"electron_barrier_eV": 1.52, "hole_barrier_eV": 2.69, "work_of_separation_J_per_m2": 1.65, "shortest_distance_across_A": 2.36, "interface_dipole_eV": 0.38}, "standard_errors": {}, "definitions": {"electron_barrier_eV": "The substrate's conduction edge less the Fermi level.", "hole_barrier_eV": "The Fermi level less the substrate's valence edge.", "work_of_separation_J_per_m2": "The energy to part the interface into two relaxed slabs, with the film still strained.", "shortest_distance_across_A": "The shortest distance between an atom of the substrate and one of the film.", "interface_dipole_eV": "How far joining raises the film's levels against the substrate's, from where a common vacuum level puts them."}, "search": ["the learned potential PET-MAD, with D3's dispersion, relaxed 32 placings, and has a work of separation of 1.80 J/m² for this one", "ScAlN₂ ends, before relaxing and in one cell of its face, in ScN, AlN at 1.0 Å, AlN at 2.8 Å", "ZrN ends, before relaxing and in one cell of its face, in ZrN, ZrN at 2.3 Å", "ScAlN₂'s indices are on its ordered cell's axes, and its (010) is the (10-10) face of its parent wurtzite"], "other_endings": [], "bonding": "shortest distance across 2.36 Å (Zr–N, the film's atom first); contacts within 1.17 times their covalent radii and 0.7 Å of both atoms' shortest: Zr–N 6.1 per nm² at 2.36–2.40 Å, N–Sc 6.1 per nm² at 2.38–2.60 Å, Zr–Sc 6.1 per nm² at 2.91–2.94 Å", "structure": {"cell_A": [[3.322, 0.0, 0.0], [0.0, 9.868, 0.0], [0.0, 0.0, 50.4]], "symbols": "Sc N Al N N Al N Sc Sc N Al N N Al N Sc Sc N Al N N Al N Sc Sc N Al N N Al N Sc Sc N Al N N Al N Sc Sc N Al N N Al N Sc Sc N Al N N Al N Sc Sc N Al N N Al N Sc Zr N Zr N Zr N Zr N Zr N Zr N Zr N Zr N Zr N Zr N Zr N Zr N Zr N Zr N Zr N Zr N Zr N Zr N", "substrate_atoms": 64, "positions_from_the_learned_potential_A": [[3.32, 9.84, 7.56], [3.32, 2.86, 7.59], [1.65, 2.43, 8.43], [1.65, 0.51, 8.57], [1.66, 2.97, 10.24], [1.66, 4.84, 10.36], [3.32, 0.31, 11.27], [3.32, 2.47, 11.31], [0.0, 0.0, 13.38], [0.0, 2.77, 13.43], [1.66, 2.38, 14.36], [1.66, 0.5, 14.48], [1.66, 2.96, 16.13], [1.66, 4.84, 16.25], [0.0, 0.31, 17.17], [0.0, 2.47, 17.22], [0.0, 0.0, 19.3], [0.0, 2.77, 19.35], [1.66, 2.38, 20.27], [1.66, 0.5, 20.39], [1.66, 2.96, 22.04], [1.66, 4.84, 22.16], [0.0, 0.31, 23.09], [0.0, 2.47, 23.14], [0.03, 0.0, 25.21], [0.01, 2.75, 25.23], [1.67, 2.31, 26.1], [1.7, 0.44, 26.35], [1.63, 2.96, 27.81], [1.67, 4.78, 27.95], [0.13, 0.57, 29.11], [3.24, 2.67, 28.92], [3.32, 4.9, 7.56], [3.32, 7.8, 7.59], [1.65, 7.37, 8.43], [1.65, 5.45, 8.57], [1.66, 7.9, 10.24], [1.66, 9.78, 10.36], [3.32, 5.24, 11.27], [3.32, 7.41, 11.31], [0.0, 4.94, 13.38], [0.0, 7.71, 13.43], [1.66, 7.31, 14.36], [1.66, 5.43, 14.48], [1.66, 7.9, 16.13], [1.66, 9.78, 16.25], [0.0, 5.24, 17.17], [0.0, 7.4, 17.22], [0.0, 4.94, 19.3], [0.0, 7.71, 19.35], [1.66, 7.31, 20.27], [1.66, 5.43, 20.39], [1.66, 7.9, 22.04], [1.66, 9.78, 22.16], [0.0, 5.24, 23.09], [0.0, 7.4, 23.14], [0.02, 4.95, 25.18], [3.32, 7.74, 25.28], [1.65, 7.39, 26.19], [1.68, 5.51, 26.27], [1.6, 7.93, 28.05], [1.73, 0.01, 28.2], [0.06, 5.05, 28.94], [3.22, 7.12, 28.93], [2.21, 6.28, 42.65], [0.55, 4.63, 42.84], [0.55, 7.92, 40.48], [2.21, 6.28, 40.52], [2.21, 6.28, 38.22], [0.55, 7.92, 38.22], [0.55, 7.92, 35.94], [2.21, 6.28, 35.94], [2.21, 6.2, 33.65], [0.56, 7.92, 33.73], [0.6, 7.97, 31.67], [2.23, 6.39, 31.29], [2.21, 2.99, 42.65], [0.55, 1.34, 42.84], [0.55, 4.63, 40.48], [2.21, 2.99, 40.52], [2.21, 2.99, 38.22], [0.55, 4.63, 38.22], [0.55, 4.63, 35.94], [2.21, 2.99, 35.94], [2.21, 3.0, 33.54], [0.55, 4.61, 33.58], [0.48, 4.75, 31.27], [2.26, 2.93, 31.16], [2.21, 9.57, 42.65], [0.55, 7.92, 42.84], [0.55, 1.34, 40.48], [2.21, 9.57, 40.52], [2.21, 9.57, 38.22], [0.55, 1.34, 38.22], [0.55, 1.34, 35.94], [2.21, 9.57, 35.94], [2.21, 9.64, 33.75], [0.55, 1.36, 33.61], [0.54, 1.15, 31.33], [2.2, 9.51, 31.54]], "relaxed_positions_A": [[3.32, 9.84, 7.56], [3.32, 2.86, 7.59], [1.65, 2.43, 8.43], [1.65, 0.51, 8.57], [1.66, 2.97, 10.24], [1.66, 4.84, 10.36], [3.32, 0.31, 11.27], [3.32, 2.47, 11.31], [0.0, 0.0, 13.38], [0.0, 2.77, 13.43], [1.66, 2.38, 14.36], [1.66, 0.5, 14.48], [1.66, 2.96, 16.13], [1.66, 4.84, 16.25], [0.0, 0.31, 17.17], [0.0, 2.47, 17.22], [0.0, 0.0, 19.3], [0.0, 2.77, 19.35], [1.66, 2.38, 20.27], [1.66, 0.5, 20.39], [1.66, 2.96, 22.04], [1.66, 4.84, 22.16], [0.0, 0.31, 23.09], [0.0, 2.47, 23.14], [0.01, -0.0, 25.23], [-0.01, 2.76, 25.23], [1.65, 2.32, 26.13], [1.68, 0.44, 26.34], [1.61, 2.96, 27.83], [1.66, 4.79, 27.97], [0.09, 0.57, 29.09], [3.21, 2.68, 28.96], [3.32, 4.9, 7.56], [3.32, 7.8, 7.59], [1.65, 7.37, 8.43], [1.65, 5.45, 8.57], [1.66, 7.9, 10.24], [1.66, 9.78, 10.36], [3.32, 5.24, 11.27], [3.32, 7.41, 11.31], [0.0, 4.94, 13.38], [0.0, 7.71, 13.43], [1.66, 7.31, 14.36], [1.66, 5.43, 14.48], [1.66, 7.9, 16.13], [1.66, 9.78, 16.25], [0.0, 5.24, 17.17], [0.0, 7.4, 17.22], [0.0, 4.94, 19.3], [0.0, 7.71, 19.35], [1.66, 7.31, 20.27], [1.66, 5.43, 20.39], [1.66, 7.9, 22.04], [1.66, 9.78, 22.16], [0.0, 5.24, 23.09], [0.0, 7.4, 23.14], [-0.0, 4.95, 25.2], [3.3, 7.73, 25.27], [1.63, 7.38, 26.21], [1.66, 5.5, 26.27], [1.55, 7.92, 28.05], [1.7, -0.0, 28.22], [0.04, 5.06, 28.94], [3.16, 7.15, 29.0], [2.25, 6.25, 42.64], [0.6, 4.6, 42.82], [0.59, 7.89, 40.47], [2.25, 6.25, 40.5], [2.25, 6.25, 38.2], [0.59, 7.89, 38.2], [0.59, 7.89, 35.92], [2.25, 6.25, 35.92], [2.26, 6.17, 33.67], [0.6, 7.89, 33.74], [0.66, 7.94, 31.67], [2.27, 6.36, 31.31], [2.25, 2.96, 42.64], [0.6, 1.31, 42.82], [0.59, 4.6, 40.47], [2.25, 2.96, 40.5], [2.25, 2.96, 38.2], [0.59, 4.6, 38.2], [0.59, 4.6, 35.92], [2.25, 2.96, 35.92], [2.25, 2.97, 33.57], [0.59, 4.57, 33.59], [0.49, 4.78, 31.28], [2.36, 2.93, 31.17], [2.25, 9.54, 42.64], [0.6, 7.89, 42.82], [0.59, 1.31, 40.47], [2.25, 9.54, 40.5], [2.25, 9.54, 38.2], [0.59, 1.31, 38.2], [0.59, 1.31, 35.92], [2.25, 9.54, 35.92], [2.26, 9.63, 33.75], [0.59, 1.35, 33.61], [0.55, 1.09, 31.35], [2.24, 9.48, 31.52]], "largest_force_eV_per_A": 0.034}, "run_times": ["structure search with the learned potential PET-MAD and D3 (100 atoms): 136 s on 16 vCPUs (AMD EPYC).", "r²SCAN+rVV10 potentials and edges of a bulk crystal in our DFT code (8 atoms): 4 s on 16 vCPUs (AMD EPYC).", "HSE06 band edges of a bulk crystal in our DFT code (8 atoms): 5 s on 16 vCPUs (AMD EPYC).", "r²SCAN+rVV10 relaxation of a slab in our DFT code, 3 runs (36 to 100 atoms): 54 to 208 s each on 16 vCPUs (AMD EPYC, Intel Xeon).", "r²SCAN+rVV10 single point of a slab in our DFT code, 3 runs (36 to 100 atoms): 22 to 157 s each on 16 vCPUs (AMD EPYC, Intel Xeon)."]}